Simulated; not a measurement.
{"formula": "Na2Se·5H2O", "space_group": "Cmcm", "property": "Bader charges", "method": {"name": "r²SCAN+rVV10, with Bader's analysis of the density", "program": "our DFT code", "known_error": "In our tests on over 100 crystals, our DFT code's and VASP's mean charges of an element differed by 0.01 e in the median, and by about 0.3 e at most, in perchlorates, where our DFT code's match a calculation with all the electrons."}, "notes": ["A Bader charge is not an oxidation state: in a salt it's usually smaller, and in an alloy it also counts how the atoms share the space.", "Our own script averages the atoms' charges, and gives any maximum of the density on a bond between two like atoms of a non-metal or metalloid to those atoms.", "The remaining notes are on the crystal's structure and ground state.", "The gap in r²SCAN+rVV10 is typically 20 to 30% too narrow, by our tests."], "values": {"mean_charges_e": {"Na": 0.89, "O": -1.26, "H": 0.58, "Se": -1.26}, "mean_basin_volumes_Å3": {"Na": 8.8, "O": 19.7, "H": 2.4, "Se": 38.5}}, "structure": {"cell": {"a": 6.469, "b": 12.67, "c": 8.767}, "sites": [["Na", "4a", 0, 0, 0], ["Na", "4c", 0, 0.4499, 0.25], ["O", "4c", 0, 0.0853, 0.25], ["O", "16h", 0.2419, 0.3805, 0.0754], ["H", "8g", 0.1216, 0.1311, 0.25], ["H", "16h", 0.1751, 0.355, 0.5182], ["H", "16h", 0.1877, 0.181, 0.62], ["Se", "4c", 0, 0.6844, 0.25]], "relaxed_in": "r²SCAN+rVV10", "starting_structure": "a guess, made by putting other elements into another crystal's structure, and relaxing or resizing it with learned potentials"}, "ground_state": {"method": "r²SCAN+rVV10", "program": "our DFT code", "energy_above_hull_meV_per_atom": 0, "magnetic_order": "none"}, "run_times": {"this_property": ["Our DFT code, r²SCAN+rVV10 single point with Bader charges (36 atoms, 120 k-points): 7 s on 16 vCPUs (AMD EPYC)."]}}